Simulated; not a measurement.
{"formula": "Ti9Te16", "space_group": "P2/m", "property": "magnetic ground state among collinear orders", "method": {"name": "r²SCAN+rVV10", "program": "dft", "known_error": "On metals with no moment on V to Ni or in an f shell in our tests, it told rightly whether a magnet has a net moment or is an antiferromagnet in 4 of 7, gave moments to 7 of 18 that have no magnetic order, and made weak magnets' moments several times too large. Its competing phases and elements may have used any of our builds. Put on one zero, their energies agreed within 0.13 meV per atom in nine of ten, but about one magnetic run in fifty ended in another state."}, "notes": ["The moments are spins alone, and a site's is that within a sphere whose radius is about 0.4 of its atom's shortest bond.", "A label such as Ti1 counts that element's sites, in the structure's order.", "The values with spin–orbit coupling rest on a further run, with no atom moved and the spins started along c. All the others leave it out.", "The polarisation is averaged over about 0.1 eV."], "caution": "Some of these results are doubtful; see the notes after them.", "values": {"magnetic_order": "ferromagnetic", "kind_of_order_is_decided_in_this_method": false, "net_moment_μB_per_formula_unit": 1.43, "magnetisation_T": 0.025, "site_moments_μB": {"Ti1": 0.24, "Ti2": 0.29, "Ti3": 0.13, "Ti4": 0.06, "Ti5": 0.12}, "spin_polarisation_at_fermi_level_percent": 20, "with_spin_orbit": {"sizes_of_spin_moments_μB": {"Ti": {"from": 0.03, "to": 0.31}}, "net_spin_moment_μB_per_formula_unit": 1.44}, "without_it_on_the_same_k_points": {"sizes_of_spin_moments_μB": {"Ti": {"from": 0.04, "to": 0.32}}, "net_spin_moment_μB_per_formula_unit": 1.55}, "list_of_orders": [{"order": "parallel spins", "energy_meV_per_magnetic_atom": 0}, {"order": "spins opposed in none of the Ti2–Ti2 pairs at 4.03 Å, half of the Ti1–Ti2 pairs at 5.04 Å and none of the Ti1–Ti1 pairs at 9.30 Å (0.2 μB on only 2/3 of the Ti)", "energy_meV_per_magnetic_atom": 1.9}, {"order": "spins opposed in none of the Ti2–Ti2 pairs at 4.03 Å, none of the Ti1–Ti2 pairs at 5.04 Å and all of the Ti1–Ti1 pairs at 9.30 Å", "energy_meV_per_magnetic_atom": 2.1}]}, "structure": {"cell": {"a": 9.243, "b": 7.682, "c": 9.298, "beta": 91.2}, "sites": [["Ti", "1a", 0, 0, 0], ["Ti", "2j", 0.5, 0.2625, 0], ["Ti", "2k", 0, 0.2446, 0.5], ["Ti", "2m", 0.2412, 0, 0.241], ["Ti", "2n", 0.2577, 0.5, 0.2434], ["Te", "2m", 0.2147, 0, 0.5407], ["Te", "2m", 0.2933, 0, 0.9457], ["Te", "2n", 0.2117, 0.5, 0.5357], ["Te", "2n", 0.2848, 0.5, 0.9488], ["Te", "4o", 0.031, 0.257, 0.2045], ["Te", "4o", 0.459, 0.2476, 0.2939]], "relaxed_in": "r²SCAN+rVV10", "starting_structure": "a guess, made by putting other elements into another crystal's structure, and relaxing or resizing it with learned potentials"}, "ground_state": {"method": "r²SCAN+rVV10", "program": "dft", "energy_above_hull_meV_per_atom": 6}, "notes_on_the_results": {"notes": ["By their coarse meshes of k-points, the list's energies can be several meV off.", "The magnetic order is undecided, since the lowest states are too close to rank with confidence. One of them has a net moment of 0.2 μB per formula unit, and the values are for another. DFT often gives a metal weak moments that the real one lacks, so this one's may not be real.", "This is the lowest state found from 18 collinear starts. The list's distances and energies, per magnetic atom, are from rougher runs with fewer k-points, on the structure relaxed from parallel spins. The list leaves out further states, from +2.2 up. The atoms that count as magnetic here are 1/3 of the Ti."]}}